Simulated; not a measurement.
{"formula": "Ba5Ga6F2", "space_group": "P-3c1", "property": "band gap", "method": {"name": "HSE06, without phonons or spin–orbit coupling, but for the values that name the coupling", "program": "dft", "known_error": "In our tests on 27 semiconductors to which it gave under 1 eV, HSE06 missed the measured gap by 0.2 eV on average."}, "structure": {"cell": {"a": 7.779, "c": 14.54}, "sites": [["Ba", "4d", "1/3", "2/3", 0.0202], ["Ba", "6f", 0.3524, 0, 0.25], ["Ga", "12g", 0.0213, 0.2091, 0.9243], ["F", "4d", "1/3", "2/3", 0.2046]], "relaxed_in": "r²SCAN", "starting_structure": "a guess, made by putting other elements into another crystal's structure, and relaxing or resizing it with learned potentials"}, "values": {"band_gap_eV": 0.88, "gap_type": "indirect", "valence_top_at": "Γ", "conduction_bottom_at": "K", "least_direct_gap_eV": 1.0, "least_direct_gap_at": "Γ", "band_gap_with_spin_orbit_eV": 0.88}, "ground_state": {"method": "r²SCAN", "program": "dft", "energy_above_hull_meV_per_atom": 0, "band_gap_eV": 0.75, "magnetic_order": "none"}, "notes_on_the_results": {"notes": ["Spin–orbit coupling doesn't change the gap in r²SCAN on this structure, and so is taken not to change HSE06's."]}, "run_times": {"this_property": ["HSE06 single point with band energies (26 atoms, 36 k-points, bands at 4 k-points): 2.3 min on 32 vCPUs (Intel Xeon).", "r²SCAN+SOC single point with band energies (26 atoms, 36 k-points, with a search for the band edges over many further k-points): 45 s on 16 vCPUs (Intel Xeon).", "Together these used 87 vCPU-minutes.", "Of these, the runs added for a study of the band edges with spin–orbit coupling (methods run: r²SCAN+SOC) used 12 vCPU-minutes.", "A calculation may also rest on runs that weren't added for it."]}}